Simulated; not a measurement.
{"material": "amorphous Si₈₆Y₁₄ oxynitride with 9% N", "family": "silicate, aluminate and oxynitride glasses", "design": {"Al": 0, "Mg": 0, "Sr": 0, "La": 0, "Y": 14, "Sc": 0, "Ta": 0, "Ti": 0, "nitrogen": 9}, "nominal_atomic_percent": {"Si": 30.21, "Y": 4.92, "O": 59.03, "N": 5.84}, "method": "One small cell of this glass, which a learned potential quenched from the melt. r²SCAN in the DFT code relaxed the atoms without spin, in a cell whose volume the potential had set, and HSE06 was run on the result. A gap lies between a cell's highest filled and lowest empty levels at Γ, so tail and defect states count. The formation energy is from the elements' crystals and O₂ and N₂ molecules, with no correction. The quench is many orders of magnitude faster than any real melt's, and the glass has no hydrogen or pores, so a deposited film may be denser or lighter. This composition may crystallise, unmix or lose nitrogen when it is really melted.", "check_against_measurements": "None of these values has been checked against measurements.", "atoms_in_the_cell": {"N": 5, "O": 48, "Si": 24, "Y": 5}, "shows_crystalline_order": false, "formation_energy_ev_per_atom": -2.823, "r2scan_gap_ev": 4.266, "hse06_gap_ev": 5.211, "relaxation": {"converged": true, "steps": 7, "energy_change_ev": -0.135, "largest_force_left_ev_per_angstrom": 0.043}, "structure_from_the_learned_potential": {"cubic_cell_side_angstrom": 10.533, "positions_angstrom": {"N": [[8.849, 5.547, 2.528], [4.084, 8.956, 5.943], [2.558, 8.334, 8.092], [5.922, 2.228, 3.375], [0.549, 5.961, 0.595]], "O": [[7.1, 1.62, 5.649], [1.351, 3.42, 5.235], [7.926, 7.033, 0.27], [5.246, 10.06, 10.134], [7.896, 2.388, 1.042], [6.68, 0.242, 1.627], [2.947, 3.096, 3.321], [4.303, 1.223, 5.441], [8.947, 3.725, 4.839], [0.556, 1.962, 3.125], [5.328, 8.166, 8.218], [2.623, 4.027, 7.245], [5.969, 10.098, 4.412], [4.578, 5.193, 3.831], [6.292, 6.532, 2.342], [2.93, 4.527, 0.917], [0.245, 7.395, 2.842], [2.178, 0.101, 6.772], [6.835, 4.663, 0.743], [5.894, 7.455, 4.788], [4.904, 0.201, 7.695], [5.44, 3.47, 6.754], [4.146, 8.447, 3.235], [3.909, 6.26, 7.063], [2.95, 8.202, 0.801], [0.9, 5.765, 6.457], [6.904, 5.344, 7.98], [2.26, 5.72, 9.212], [9.385, 6.39, 5.102], [1.035, 3.486, 9.961], [10.497, 3.519, 7.576], [4.606, 4.534, 8.976], [7.041, 5.234, 4.503], [10.485, 9.147, 0.796], [0.723, 4.702, 3.065], [0.569, 8.389, 6.141], [1.806, 9.524, 2.742], [7.375, 9.583, 8.68], [0.324, 9.522, 8.56], [9.443, 7.099, 7.701], [9.928, 9.942, 3.252], [3.958, 10.526, 1.763], [9.752, 1.252, 5.298], [9.758, 1.628, 9.318], [5.092, 2.061, 0.662], [8.463, 1.562, 3.343], [9.006, 4.062, 9.809], [6.72, 2.991, 9.143]], "Si": [[3.382, 5.171, 8.173], [1.385, 3.314, 3.575], [5.971, 4.065, 8.126], [8.442, 2.207, 5.009], [10.032, 0.919, 3.714], [5.815, 1.158, 4.687], [0.0, 5.906, 2.164], [8.617, 5.249, 4.238], [3.232, 9.115, 2.07], [10.211, 3.142, 9.161], [5.875, 6.137, 3.864], [7.561, 6.019, 1.449], [7.103, 1.673, 2.283], [3.933, 7.888, 7.302], [5.747, 9.723, 8.661], [0.345, 8.935, 2.368], [7.606, 3.487, 10.402], [10.293, 6.955, 6.353], [1.367, 9.252, 7.329], [5.195, 0.488, 0.877], [1.668, 4.86, 0.032], [1.079, 4.188, 6.648], [3.79, 0.02, 6.5], [5.015, 8.776, 4.542]], "Y": [[9.256, 10.237, 9.775], [1.374, 7.839, 9.972], [3.983, 3.624, 5.276], [7.573, 7.148, 8.687], [4.572, 3.77, 1.869]]}}, "structure_relaxed_by_dft": {"cubic_cell_side_angstrom": 10.533, "positions_angstrom": {"N": [[8.83, 5.562, 2.557], [4.127, 8.941, 5.937], [2.577, 8.357, 8.085], [5.948, 2.226, 3.349], [0.529, 5.966, 0.59]], "O": [[7.121, 1.597, 5.634], [1.359, 3.457, 5.228], [7.886, 7.01, 0.301], [5.179, 10.05, 10.147], [7.916, 2.368, 1.006], [6.697, 0.217, 1.611], [2.932, 3.084, 3.322], [4.343, 1.204, 5.42], [8.964, 3.734, 4.849], [0.552, 2.004, 3.089], [5.349, 8.17, 8.233], [2.604, 4.058, 7.245], [5.983, 10.083, 4.361], [4.551, 5.152, 3.944], [6.224, 6.381, 2.362], [2.89, 4.505, 0.934], [0.211, 7.427, 2.816], [2.214, 0.108, 6.732], [6.841, 4.624, 0.726], [5.932, 7.441, 4.779], [4.917, 0.205, 7.708], [5.417, 3.466, 6.745], [4.156, 8.407, 3.231], [3.946, 6.257, 7.113], [2.957, 8.236, 0.816], [0.889, 5.802, 6.465], [6.871, 5.324, 7.999], [2.268, 5.729, 9.234], [9.365, 6.415, 5.13], [1.031, 3.485, 9.931], [10.474, 3.553, 7.562], [4.584, 4.479, 8.986], [7.041, 5.206, 4.57], [10.522, 9.168, 0.776], [0.729, 4.735, 3.053], [0.573, 8.411, 6.131], [1.814, 9.525, 2.776], [7.366, 9.598, 8.744], [0.352, 9.548, 8.521], [9.456, 7.126, 7.726], [9.931, 9.984, 3.204], [3.984, 0.006, 1.832], [9.754, 1.271, 5.259], [9.737, 1.646, 9.266], [5.125, 2.061, 0.69], [8.465, 1.587, 3.322], [8.998, 4.063, 9.792], [6.721, 2.962, 9.123]], "Si": [[3.381, 5.172, 8.201], [1.375, 3.35, 3.56], [5.951, 4.033, 8.132], [8.441, 2.218, 4.975], [10.028, 0.953, 3.677], [5.847, 1.148, 4.643], [10.508, 5.93, 2.155], [8.61, 5.267, 4.266], [3.239, 9.125, 2.095], [10.196, 3.157, 9.141], [5.86, 6.077, 3.92], [7.529, 5.977, 1.458], [7.104, 1.668, 2.236], [3.957, 7.887, 7.316], [5.746, 9.728, 8.695], [0.362, 8.962, 2.348], [7.607, 3.468, 10.376], [10.289, 6.991, 6.368], [1.4, 9.267, 7.305], [5.199, 0.483, 0.897], [1.644, 4.858, 0.037], [1.061, 4.223, 6.639], [3.833, 0.007, 6.495], [5.04, 8.755, 4.527]], "Y": [[9.291, 10.242, 9.719], [1.409, 7.85, 9.983], [3.903, 3.583, 5.32], [7.565, 7.122, 8.698], [4.546, 3.766, 1.881]]}}, "run_times": ["a learned potential's quench at 7 K/ps in LAMMPS, 4 melts to a run, 4 runs (399 to 401 atoms): 3,589 to 6,549 s each on 4 vCPUs (AMD EPYC).", "a learned potential's quench of 6 small cells in LAMMPS (80 atoms): 354 s on 4 vCPUs (AMD EPYC).", "r²SCAN relaxation, 6 runs (77 to 82 atoms): 34 to 54 s each on 16 vCPUs (Intel Xeon).", "r²SCAN single point, 6 runs (77 to 82 atoms): 6 to 10 s each on 16 vCPUs (Intel Xeon).", "HSE06 single point, 6 runs (77 to 82 atoms): 14 to 32 s each on 16 vCPUs (Intel Xeon)."]}